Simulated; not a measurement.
{"reaction": "PtF6 + SiCl4 → PtClF5 + SiCl3F", "what": "Exchange of ligands in the gas: F on Pt changes places with Cl on the Si of SiCl4.", "about": "One reaction of two uncharged molecules in the gas. The first is a precursor for atomic layer or chemical vapour deposition, a fragment of one or the product of its earlier exchanges, and the other a co-reactant, etchant, by-product or radical that it may meet. Such reactions run where doses overlap, and are only analogues of those on a surface. The reaction was listed by rule, so the same pair may react faster in another way, and its molecules may never have been made. Each is taken as a monomer, though some, such as BH3 and many of Al's, dimerise. Formulas show which atoms are joined, and no multiple bonds.", "method": {"program": "PySCF 2.15.1, in Gaussian basis sets with density fitting. Elements beyond Kr have scalar-relativistic core potentials, and lighter ones no relativity.", "search": "The learned potential OrbMol-v2 searched each molecule's shapes, conformers and spins. It sought the path from random guesses with the bonds half made, and by drawing the free molecules together, and followed each saddle down on both sides. Isomers of one complex are taken to interconvert freely.", "structures": "The lowest few forms of each molecule and the lowest path's saddles were relaxed in ωB97X-D3(BJ), in def2-TZVP with def2-SVP on C and H. So were that path's intermediates, and the reactants' complex and the deepest one where the potential binds them by over 34 kJ/mol, in one whole spin. That functional also gave the harmonic vibrations (by finite differences), the dipoles, the Mayer bond orders and the Hirshfeld charges, whose free atoms are spherical, spin-restricted Hartree–Fock ones.", "energies": "Single points on those structures in def2-TZVPD, with no counterpoise correction. ωB97M-V is the main method, and each molecule has the spin that is lowest in it. Open shells are unrestricted, and so is a singlet saddle, pair's complex or molecule with a partly filled d shell, where ωB97X-D3(BJ) finds that lower. Those states were tested for stability only in that functional, from which the others start. The d⁰ molecules of Cr, Ru and Os were tested too, unless a doubt says otherwise, but are taken as open shells only where all four functionals prefer that by 8 kJ/mol or more, since exact exchange favours it. Other singlet molecules are restricted and untested. r²SCAN has no exact exchange, and usually puts barriers too low. Spin–orbit coupling is left out, but for the levels of free O, OH and halogen atoms, which are from separate first-order PBE0 runs in our DFT code.", "CCSD(T)": "On restricted Hartree–Fock orbitals with a frozen core, in def2-TZVPP, plus MP2's change on going to def2-QZVPP. It isn't extrapolated to a complete basis. Transition metals' outer s and p shells, and the d shells of Ga to Br and In to I, are correlated in these valence bases with no counterpoise correction, which overbinds their saddles and complexes (by up to 26 kJ/mol, or 39%, in a few tests in MP2).", "thermal_terms": "Ideal gases at 1 bar, of rigid rotors with unscaled harmonic vibrations, each in one conformer. The entropy of modes under about 100 cm⁻¹ is damped by Grimme's formula. All the methods share these terms."}, "known_errors": ["Against measurements on small molecules, ωB97M-V missed three of our five marks. Its reaction enthalpies are off by 7 kJ/mol on average (8%) in 27 cases with no transition metal, which passed, and by 20 (24%) in 14 with one, which missed. Its 16 rates of abstraction are off threefold on average, which passed. Its 12 other rates are off twentyfold, and their changes between like cases by 106%, which missed. The worst are its only two of transition metals: Ti(NMe2)4 with NH3 is ten million times too slow, for no known reason, and Fe(CO)4 with H2, which changes spin, 20,000 times too fast. Its 20 activation energies are off by 7 kJ/mol (42%), which missed. In that order CCSD(T), which lacks that Ti case, is off by 6%, 16%, elevenfold, eightfold and 21%. Four more cases have no calculated rate. Nearly all the rates are of silanes and germanes, and none is of Mo, W, Ru, Rh or Ir, nor of an exchange between centres, a silylation, an addition to an oxo or a transfer of O.", "In 47 random cases with a rate, most of them small, a separate search from other random starts gave one over ten times higher in 1 (2%), by 300,000 times, and over ten times lower in 2.", "DFT refines only the potential's lowest saddle for a stage, unless that fails. "], "molecules": {"PtF6": {"spin": "triplet", "other_spins_over_it_kJ_mol": {"singlet, as one determinant that mixes spins (⟨S²⟩ is 1.00 in ωB97M-V), so the pure spin's gap can be twice this": {"ωB97M-V": 18.5, "PW6B95-D3(BJ)": 15.6, "PBE0-D3(BJ)": 16.4, "r²SCAN-D4": 15.9}}, "reacting_bonds": ["Pt–F 1.82 Å, order 0.93"], "charges_e": ["Pt +1.05"], "dipole_D": 0.0, "symmetry_number": 24}, "SiCl4": {"spin": "singlet", "reacting_bonds": ["Si–Cl 2.02 Å, order 1.25"], "charges_e": ["Si +0.34"], "dipole_D": 0.01, "symmetry_number": 12}, "PtClF5": {"spin": "triplet", "other_spins_over_it_kJ_mol": {"singlet, as one determinant that mixes spins (⟨S²⟩ is 1.00 in ωB97M-V), so the pure spin's gap can be twice this": {"ωB97M-V": 7.4, "PW6B95-D3(BJ)": 10.3, "PBE0-D3(BJ)": 11.7, "r²SCAN-D4": 12.8}}, "reacting_bonds": ["Pt–Cl 2.23 Å, order 0.96"], "charges_e": ["Pt +0.91"], "dipole_D": 4.29, "symmetry_number": 4}, "SiCl3F": {"spin": "singlet", "reacting_bonds": ["Si–F 1.58 Å, order 1.18"], "charges_e": ["Si +0.42"], "dipole_D": 0.54, "symmetry_number": 3}}, "reaction_enthalpy_at_298_K_kJ_mol": {"ωB97M-V": -130.9, "PW6B95-D3(BJ)": -135.4, "PBE0-D3(BJ)": -126.7, "r²SCAN-D4": -125.0, "CCSD(T)": -136.8, "range": "11.8 kJ/mol, 9% of their mean size", "signs": "agree"}, "of_which_zero_point_kJ_mol": -0.7, "reaction_entropy_at_298_K_J_mol_K": 28.5, "ωB97M-V_reaction_free_energy_at_1_bar_kJ_mol": {"100 °C": -141.5, "200 °C": -144.4, "300 °C": -147.3, "400 °C": -150.2}, "paths": [{"whole_spin": "triplet", "tries": 192, "path": "The lowest found, which DFT didn't confirm whole, so it has no rate. A lower one may exist.", "stages": [{"no_saddle_in_DFT": "The potential has one between the reactants' complex and an intermediate that of the reacting bonds has only the old Pt–F and the new Si–F. DFT converged one from it, but its descents didn't reach those minima.", "electronic_energy_of_the_potentials_saddle_over_the_free_reactants_kJ_mol": {"ωB97M-V": -44.2, "PW6B95-D3(BJ)": -44.6, "PBE0-D3(BJ)": -13.7, "r²SCAN-D4": 4.0, "range": "48.6 kJ/mol, 183% of their mean size", "signs": "differ"}}, {"saddle_between": "an intermediate that of the reacting bonds has only the old Pt–F and the new Si–F and the products' complex, by descents in DFT", "imaginary_mode_cm-1": "108i", "enthalpy_over_the_free_reactants_at_298_K_kJ_mol": {"ωB97M-V": -69.3, "PW6B95-D3(BJ)": -48.5, "PBE0-D3(BJ)": -24.6, "r²SCAN-D4": 6.8, "range": "76.1 kJ/mol, 204% of their mean size", "signs": "differ"}, "of_which_zero_point_kJ_mol": -1.6, "entropy_at_298_K_J_mol_K": -118.6, "parting": ["Pt–F 2.58 Å, order 0.08", "Si–Cl 4.46 Å, order 0.00"], "forming": ["Pt–Cl 3.06 Å, order 0.18", "Si–F 1.61 Å, order 0.99"], "charge_on_the_first_reactants_atoms_e": -0.24, "spin_on_them": 1.06, "structure_Å": "Pt 0.00 0.00 0.00; F -1.13 0.18 1.46; F 0.69 1.72 0.30; F 1.09 -0.15 -1.50; F -0.64 -1.73 -0.27; F 1.33 -0.68 1.09; F -1.77 -0.03 -1.88; Cl -3.54 -2.36 -1.70; Si -2.30 -1.24 -2.80; Cl -1.46 2.59 -0.69; Cl -3.29 -0.36 -4.31; Cl -0.73 -2.27 -3.48"}], "lowest_complexes_found": [{"what": "the products' complex", "enthalpy_over_the_free_reactants_at_298_K_kJ_mol": {"ωB97M-V": -172.3, "PW6B95-D3(BJ)": -164.4, "PBE0-D3(BJ)": -148.8, "r²SCAN-D4": -127.4, "range": "44.9 kJ/mol, 29% of their mean size", "signs": "agree"}, "entropy_at_298_K_J_mol_K": -122.5, "parting": ["Pt–F 4.04 Å, order 0.00", "Si–Cl 3.67 Å, order 0.00"], "forming": ["Pt–Cl 2.33 Å, order 0.57", "Si–F 1.57 Å, order 1.22"], "charge_on_the_first_reactants_atoms_e": -0.5, "spin_on_them": 1.04}, {"what": "an intermediate that of the reacting bonds has only the old Pt–F and the new Si–F", "enthalpy_over_the_free_reactants_at_298_K_kJ_mol": {"ωB97M-V": -103.0, "PW6B95-D3(BJ)": -79.5, "PBE0-D3(BJ)": -57.0, "r²SCAN-D4": -16.5, "range": "86.5 kJ/mol, 135% of their mean size", "signs": "agree"}, "entropy_at_298_K_J_mol_K": -106.5, "parting": ["Pt–F 2.13 Å, order 0.23", "Si–Cl 3.46 Å, order 0.06"], "forming": ["Pt–Cl 6.55 Å, order 0.00", "Si–F 1.66 Å, order 0.87"], "charge_on_the_first_reactants_atoms_e": -0.31, "spin_on_them": 1.0}]}], "doubts": ["An open 5d shell has strong spin–orbit coupling, which is left out, and can move these energies by tens of kJ/mol."], "run_times": ["search over shapes, conformers and spins, with the learned potential OrbMol-v2, 4 runs (5 to 7 atoms): 10 to 32 s each on 4 vCPUs (AMD EPYC, Intel Xeon).", "ωB97X-D3(BJ) relaxations and vibrations, and single points in four functionals, in PySCF, 2 runs (7 atoms): 4,288 to 5,264 s each on 16 vCPUs (AMD EPYC).", "ωB97X-D3(BJ) relaxations and vibrations, and single points in four functionals, in PySCF, 2 runs (5 atoms): 98 to 105 s each on 8 vCPUs (AMD EPYC).", "search for a reaction's path, with the learned potential OrbMol-v2, 2 runs (12 atoms): 172 to 445 s each on 16 vCPUs (AMD EPYC, Intel Xeon).", "ωB97X-D3(BJ) saddle search and vibrations, and single points in four functionals, in PySCF, 2 runs (12 atoms): 10,871 to 46,493 s each on 16 vCPUs (AMD EPYC, Intel Xeon).", "ωB97X-D3(BJ) relaxation of a complex, its vibrations, and single points in four functionals, in PySCF, 3 runs (12 atoms): 6,305 to 10,273 s each on 16 vCPUs (AMD EPYC).", "CCSD(T) in a triple-zeta basis, and MP2 in that and a quadruple-zeta one, in PySCF, 2 runs (7 atoms): 3,444 to 8,059 s each on 16 vCPUs (AMD EPYC).", "CCSD(T) in a triple-zeta basis, and MP2 in that and a quadruple-zeta one, in PySCF, 2 runs (5 atoms): 164 to 212 s each on 8 vCPUs (AMD EPYC)."]}